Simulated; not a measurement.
{"property": "structure and energy of a dislocation's core", "host": "GaSb", "host_structure": "zinc-blende", "dislocation": "Frank partial of vacancy type", "burgers_vector": "1/3⟨111⟩, 3.54 Å long", "line": "⟨110⟩", "fault_plane": "{111}", "form": "Ga core: 5/7 ring, with every atom fourfold; Sb core: another bonding, which relaxed from the start '5/7 ring, with every atom fourfold' (rings as seen along the line)", "series": "The Frank partial of vacancy type by host and by form, and the dislocations of GaSb.", "cell": "A periodic cell of 308 atoms, 8.7 Å long along the line, has two straight dislocations of opposite sign, joined by a ribbon of intrinsic stacking fault. Each lies 19 Å from the nearest other, and the cell was strained to cancel its mean stress, except along the line. The two cores are chemically unlike, and can carry opposite charges, which shifts each one's electrostatic potential.", "method": "Plane-wave PAW DFT, at 0 K, with no vibrations or spin–orbit coupling. Every run has a cutoff of 330 eV (the middle of its fade, and below the program's default for many elements), with the DFT code's larger frozen core for Sb, and Gaussian smearing of 0.01 eV. r²SCAN relaxed the structures, at its own lattice. The values in HSE06 and a dielectric-dependent r²SCAN hybrid (6.4% exact exchange, which is 1/ε∞ in r²SCAN) are single points on those. Each supercell's energy follows the DFT code's search for lower electronic states, magnetic ones included. Forces are under 0.005 eV/Å on a 1×1×2 k-mesh that is shifted by a quarter step. The final energies and bands are on Γ-centred meshes, of 1×1×6 in r²SCAN, and 1×1×4 in HSE06 and the dielectric-dependent r²SCAN hybrid.", "search": "Classical potentials, fitted to other crystals of this sort or to this one, relaxed 7346 starts from elasticity, some after heating. DFT relaxed 3 of their low or well-known forms. The learned potential PET-MAD then relaxed 480 random leaps from the lowest, and DFT relaxed 2 of its other forms. Only neutral, stoichiometric cells of this period were tried.", "definition": "Energies are for each Å of one dislocation, as the mean of the two. The excess is over the same atoms in the perfect crystal, and depends on this cell. The core's energy is that less the array's anisotropic elastic energy and the fault's, such that a lone dipole of width d along x has 2 E_core + 2 K ln(d/b) + γd. So it depends on the choice of b as the core's radius. The excess volume is the cell's over the crystal's for the same atoms, at the crystal's length along the line. Forms are compared by the core's energy, with r²SCAN's elastic and fault energies in every method.", "known_errors": "This kind of calculation missed its check against measurements. Only 4 of 11 HSE06 level depths were within a factor of 1.5 (median error 61%), and those of partials in CdTe, ZnSe and GaN, which charge each other in these cells, were 680–850% too deep. r²SCAN matched 9 of 11 imaged forms, no better than guessing, missing AlN's edge and GaN's mixed core. Two spacings in CdTe were 1% and 11% too wide. Energies and bond lengths are unchecked. For the lowest forms of 12 partials and Lomer dislocations, a cell with 1.8 times the atoms changed the core's energy by 0.005 eV/Å (2%) on average, and the array's HSE06 gap by 0.05 eV (5%). Split and metallic cores can change several times as much. In 19 random cases, twice as many leaps from another seed found a lower form twice, by up to 0.015 eV/Å (4%), and once missed the first search's, by 0.07 eV/Å (12%). In 58 tests of r²SCAN, PBEsol and RPBE on small cells, these settings gave forces within 0.5% of those at 600 eV with the default cores.", "doubts": ["Some of these results are doubtful; see the notes after them."], "excess_energy_eV_per_ang": {"r²SCAN": 0.862, "HSE06": 0.886, "dielectric-dependent r²SCAN hybrid": 0.898}, "agreement": "They span 0.036 eV/Å, or 4% of their mean size.", "in_r²SCAN": {"core_energy_eV_per_ang": 0.639, "elastic_energy_eV_per_ang": 0.189, "prefactor_K_eV_per_ang": 0.293, "fault_energy_mJ_per_m2": 41, "excess_volume_ang3_per_ang": 1.7, "crystal": {"lattice_ang": {"a": 6.134}, "stiffness_GPa": {"C11": 87, "C12": 37, "C44": 44}}}, "forms": {"energy_over_r²SCAN's_lowest_form_eV_per_ang": {"Ga core: a bonding that the learned potential proposed, split or spread over 8 Å; Sb core: a bonding that the learned potential proposed, split or spread over 11 Å": {"r²SCAN": 0.0, "HSE06": 0.0, "dielectric-dependent r²SCAN hybrid": 0.0}, "Ga core: 5/7 ring, with every atom fourfold; Sb core: another bonding, which relaxed from the start '5/7 ring, with every atom fourfold' (rings as seen along the line)": {"r²SCAN": 0.133, "HSE06": 0.155, "dielectric-dependent r²SCAN hybrid": 0.148}}, "agreement": "No method puts another form more than 0.005 eV/Å below r²SCAN's lowest.", "caution": "Some of these results are doubtful; see the notes after them.", "notes_on_the_results": {"caution": ["The forms' two cores ended from 24 to 27 Å apart along x. The elastic term makes up for that only roughly: one 60° core of Si differed by 0.06 eV/Å (18%) between 17 and 21 Å."]}}, "Kohn_Sham_levels": {"about": "In eV above the perfect crystal's valence edge, as the potential at the atoms farthest from the cores places it, and at the mesh's k-points. Each lowest_empty_level includes any fall that r²SCAN finds on a mesh with 3×3 points across the line, which catches valleys away from Γ. They include the shifts from the array's strain and its fault. Where has_gap is false, bands overlap or are partly filled. bands has up to four filled and four empty ones that reach into the gap (in a magnetic cell each is one spin's), each as its lowest and highest level, its filling, and at its end nearest mid-gap its shares within 2.3 bonds of the Ga core and the Sb core (where an even spread gives 0.11).", "r²SCAN": {"crystal's_gap": 0.42, "highest_filled_level": 0.11, "lowest_empty_level": 0.11, "has_gap": false}, "HSE06": {"crystal's_gap": 0.78, "highest_filled_level": 0.26, "lowest_empty_level": 0.3, "has_gap": true, "bands": [[-0.05, 0.25, 1.0, 0.8, 0.01], [0.06, 0.26, 1.0, 0.79, 0.02], [0.3, 0.68, 0.0, 0.11, 0.47], [0.32, 0.84, 0.0, 0.01, 0.81]]}, "dielectric-dependent r²SCAN hybrid": {"crystal's_gap": 0.7, "highest_filled_level": 0.19, "lowest_empty_level": 0.29, "has_gap": true}}, "structure_in_r²SCAN": {"about": "z is along the line, and y normal to {111}. The atoms nearest to a core are given as element, x, y and z in Å from its middle, and Löwdin charge in e (less the cell's mean). Atoms count as bonded within 1.2 times the crystal's bond, and like ones that share no unlike neighbour within 1.22 times their covalent radii's sum and 1.4 bonds (1.5 if both lack a neighbour). A core is named after the element of most of its oddly bonded atoms.", "cell_ang": [[23.92, -22.66, -2.31], [21.44, 22.66, 2.1], [0.0, 0.0, 8.67]], "Ga core": {"period_ang": 4.34, "in_8.67_ang_of_line": {"rings_of_3_4_5_or_7_atoms": {"5": 4, "7": 6}, "atoms_without_their_four_usual_neighbours": {"Ga bonded to 2 Ga and 2 Sb": 4}}, "shortest_and_longest_bonds_ang": {"Ga–Sb": [2.57, 2.87], "Ga–Ga": [2.54, 2.57]}, "least_and_greatest_bond_angle_deg": [78, 141], "least_and_greatest_Voronoi_volume_percent_over_the_crystal's": [-11.9, 8.8], "electron's_potential_energy_around_it_over_the_far_atoms'_eV": 0.07, "atoms": ["Ga -0.49 -0.13 7.22 -0.11", "Ga -0.49 -0.13 2.88 -0.11", "Ga -0.96 1.14 5.07 -0.17", "Ga -0.96 1.14 0.73 -0.17", "Sb 1.65 -1.27 4.12 0.20", "Sb 1.65 -1.27 8.46 0.20", "Ga 2.82 -0.08 6.32 -0.18", "Ga 2.82 -0.08 1.98 -0.18", "Sb -2.08 -2.28 6.68 0.17", "Sb -2.08 -2.28 2.35 0.17", "Sb -3.54 0.82 4.58 0.24", "Sb -3.54 0.83 0.25 0.24", "Sb -0.93 3.73 4.59 0.22", "Sb -0.93 3.73 0.26 0.22", "Ga -3.47 -1.76 0.18 -0.24", "Ga -3.47 -1.76 4.52 -0.24", "Sb 2.76 2.78 2.19 0.19", "Sb 2.76 2.78 6.52 0.19", "Ga 1.68 4.03 0.05 -0.20", "Ga 1.68 4.03 4.39 -0.20", "Ga 1.64 -4.08 4.28 -0.19", "Ga 1.64 -4.08 8.62 -0.19", "Ga -4.68 1.70 6.75 -0.24", "Ga -4.68 1.70 2.41 -0.24"]}, "Sb core": {"period_ang": 4.34, "in_8.67_ang_of_line": {"rings_of_3_4_5_or_7_atoms": {"4": 4, "5": 4, "7": 12}, "atoms_without_their_four_usual_neighbours": {"Ga bonded to 5 Sb": 2, "Sb bonded to 2 Ga and 2 Sb": 2, "Sb bonded to 3 Ga and 2 Sb": 2}}, "shortest_and_longest_bonds_ang": {"Ga–Sb": [2.56, 3.07], "Sb–Sb": [2.94, 2.95]}, "least_and_greatest_bond_angle_deg": [73, 148], "least_and_greatest_Voronoi_volume_percent_over_the_crystal's": [-9.1, 10.6], "electron's_potential_energy_around_it_over_the_far_atoms'_eV": -0.01, "atoms": ["Sb 1.10 0.09 8.63 0.19", "Sb 1.10 0.08 4.29 0.19", "Ga -0.99 0.64 2.12 -0.25", "Ga -0.99 0.64 6.46 -0.25", "Sb -2.35 -0.50 4.29 0.19", "Sb -2.35 -0.50 8.63 0.19", "Sb 2.05 -1.66 2.12 0.18", "Sb 2.05 -1.66 6.46 0.18", "Sb -0.89 3.51 6.47 0.18", "Sb -0.89 3.52 2.14 0.18", "Ga 3.17 1.77 4.29 -0.27", "Ga 3.18 1.77 8.63 -0.27", "Ga -2.13 -3.30 8.62 -0.19", "Ga -2.13 -3.30 4.28 -0.19", "Ga 1.64 -4.27 6.43 -0.23", "Ga 1.64 -4.27 2.10 -0.23", "Sb -0.99 -4.51 2.11 0.19", "Sb -0.99 -4.51 6.45 0.19", "Sb 4.54 1.30 6.46 0.23", "Sb 4.54 1.30 2.12 0.23", "Ga 4.60 -1.26 2.11 -0.27", "Ga 4.60 -1.26 6.45 -0.27", "Ga -4.83 0.43 4.30 -0.22", "Ga -4.83 0.43 8.64 -0.22", "Ga -2.19 4.35 8.64 -0.21", "Ga -2.19 4.35 4.31 -0.21"]}}, "notes_on_the_results": {"doubts": ["In r²SCAN this cell has little or no gap, so its energy and structure may depend on the few k-points along the line, and a hybrid's gap or moments there can be false.", "The DFT code warned of gap_may_close in HSE06 and the dielectric-dependent r²SCAN hybrid."]}, "run_times": ["r²SCAN relaxations of a clean dipole's atoms and cell, in the DFT code (308 atoms): 75 s on one H100.", "r²SCAN band edges of a clean dipole, in the DFT code, 2 runs (308 atoms): 131 to 198 s each on 16 vCPUs (AMD EPYC).", "r²SCAN band edges of a clean dipole, in the DFT code (308 atoms): 60 s on one H200.", "r²SCAN single point of a clean dipole, with a search for lower electronic states, in the DFT code (308 atoms): 100 s on one H100.", "HSE06 single point of a clean dipole, with a search for lower electronic states, in the DFT code (308 atoms): 870 s on one H100.", "dielectric-dependent r²SCAN hybrid single point of a clean dipole, with a search for lower electronic states, in the DFT code (308 atoms): 586 s on one H100.", "r²SCAN relaxations of the stacking fault alone, in the DFT code (12 atoms): 108 s on 8 vCPUs (AMD EPYC).", "a search for other forms of the cores, with the learned potential PET-MAD, 3 runs (308 to 312 atoms): 409 to 626 s each on 16 vCPUs (AMD EPYC, Intel Xeon).", "r²SCAN single point of the perfect supercell, with a search for lower electronic states, in the DFT code (336 atoms): 39 s on one H100.", "HSE06 single point of the perfect supercell, with a search for lower electronic states, in the DFT code (336 atoms): 49 s on one H200.", "dielectric-dependent r²SCAN hybrid single point of the perfect supercell, with a search for lower electronic states, in the DFT code (336 atoms): 63 s on one H200.", "r²SCAN relaxations of a clean dipole's atoms and cell, in the DFT code, 3 runs (308 to 312 atoms): 63 to 96 s each on one H200."]}